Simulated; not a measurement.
{"material": "F-43m GaSb(111)A on P-3m1 GeSb₄Te₇(0001)", "family": "junctions of semiconductors and insulators", "design": {"substrate": "GeSb4Te7", "film": "GaSb", "fit": 1}, "method": "Our DFT code. r²SCAN+rVV10 with PAW at 480 eV and a dipole correction, on two stoichiometric slabs that meet at one interface, in vacuum. A metal's slab is about 12 Å thick, and another's about 18 to 22 Å, or less in the densest crystals. The learned potential PET-MAD, with D3, thins the strained film, relaxes each slab's far face, and searches the placings of a few stored endings. It moves a magnetic metal, and some other magnets, only as a whole, and those thin as a usual metal does. For up to three pairs of endings, DFT then relaxes up to 6 Å on each side of the interface, with the rest of the film rigid, and the same atoms of each slab alone. The values are those of the pair with the highest work of separation less the cost of its two cuts, which is the potential's less what the bare slabs gain in DFT. Band edges are the unstrained bulk crystals' in HSE06, plus spin–orbit shifts from r²SCAN in VASP where an element is as heavy as Cu (in a magnet, only with Se, Br, Te or I). They are lined up by the atoms' potentials in each slab's middle, and followed to the interface along any field there. Where a metal's carriers enter r²SCAN's own bands, they are read just behind the relaxed atoms. The crystals were relaxed once beforehand in VASP's r²SCAN+rVV10, and PET-MAD ranked their faces.", "check_against_measurements": {"summary": "The valence offsets were compared with published measurements on 103 pairs, whatever face was measured, and the conduction offsets on 40, many of them derived from measured gaps. They were 0.91 and 0.93 eV off (root mean square). Half of the valence offsets were within 0.38 eV, but 19 missed by over 1 eV, and the worst by 3.9 eV. Sorted afterwards, those with a face that is said to be made neutral by a partly filled plane, or with a warning of a field, did no better than predicting no change, and those with a gap of over 6 eV were about 1.2 eV off. The work and the dipole are unchecked. About a fifth of the library was added after this comparison: most of its magnets, ordered alloys and semimetals, every crystal of over 24 atoms, and those with Pr, Nd or a noble gas.", "properties": {"valence offset": {"bar": "missed, with a mean error in a change of 0.92 eV, against a bar of 0.35 and 1.76 for predicting no change", "least_change_taken_as_resolved": "0.95 eV"}, "conduction offset": {"bar": "missed, with a mean error in a change of 0.70 eV, against a bar of 0.35 and 1.42 for predicting no change", "least_change_taken_as_resolved": "0.95 eV"}}}, "known_limit": "Our DFT code often warns that a k-mesh, which is shifted off Γ, lacks the crystal's symmetry. For 107 bulk crystals with that warning, the HSE06 gaps were within 0.1 eV of VASP's. Its effect on the slabs is untested.", "no_result": "The band edges of bulk GeSb₄Te₇ couldn't be calculated, so no DFT was run on the interface. The electrons did not reach self-consistency.", "run_times": ["structure search with the learned potential PET-MAD and D3 (104 atoms): 285 s on 16 vCPUs (AMD EPYC).", "r²SCAN+rVV10 potentials and edges of a bulk crystal in our DFT code, 2 runs (2 to 12 atoms): 4 to 17 s each on 16 vCPUs (AMD EPYC).", "HSE06 band edges of a bulk crystal in our DFT code, 2 runs (2 to 12 atoms): 8 to 36 s each on 16 vCPUs (AMD EPYC)."]}